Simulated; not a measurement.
{"formula": "Ti6GaAl5", "space_group": "P2/m", "property": "magnetic ground state among collinear orders", "method": {"name": "r²SCAN", "program": "dft", "known_error": "On metals with no moment on V to Ni or in an f shell in our tests, it told rightly whether a magnet has a net moment or is an antiferromagnet in 4 of 7, gave moments to 7 of 18 that have no magnetic order, and made weak magnets' moments several times too large. Its competing phases and elements may have used any of our builds. Put on one zero, their energies agreed within 0.13 meV per atom in nine of ten, but about one magnetic run in fifty ended in another state."}, "notes": ["The moments are spins alone, and a site's is that within a sphere whose radius is about 0.4 of its atom's shortest bond.", "A label such as Ti1 counts that element's sites, in the structure's order.", "r²SCAN can give a metal moments that are too large, or that the real one lacks, and can choose the wrong order."], "caution": "Some of these results are doubtful; see the notes after them.", "values": {"magnetic_order": "antiferromagnetic", "kind_of_order_is_decided_in_this_method": true, "net_moment_μB_per_formula_unit": 0.0, "site_moments_μB": {"Ti1": [0.68, -0.68], "Ti2": [0.16, -0.16]}, "list_of_orders": [{"order": "the ground state's order (spins opposed in all of the Ti1–Ti2 pairs at 2.79 Å, none of the Ti2–Ti2 pairs at 2.81 Å, none of the Ti1–Ti1 pairs at 2.81 Å, all of the Ti2–Ti2 pairs at 4.05 Å and all of the Ti1–Ti1 pairs at 4.93 Å)", "energy_meV_per_magnetic_atom": -5.3}, {"order": "parallel spins", "energy_meV_per_magnetic_atom": 0}, {"order": "parallel spins (0.2 to 0.6 μB on only 2/3 of the Ti)", "energy_meV_per_magnetic_atom": 2.5}]}, "structure": {"cell": {"a": 4.933, "b": 5.631, "c": 6.915, "beta": 91.5}, "sites": [["Ti", "2i", 0, 0.2498, 0], ["Ti", "4o", 0.3315, 0.2496, 0.333], ["Ga", "1d", 0.5, 0, 0], ["Al", "1e", 0.5, 0.5, 0], ["Al", "2m", 0.1688, 0, 0.6651], ["Al", "2n", 0.1691, 0.5, 0.6654]], "relaxed_in": "r²SCAN", "starting_structure": "a guess, made by putting other elements into another crystal's structure, and relaxing or resizing it with learned potentials"}, "ground_state": {"method": "r²SCAN", "program": "dft", "energy_above_hull_meV_per_atom": 3}, "notes_on_the_results": {"notes": ["By their coarse meshes of k-points, the list's energies can be several meV off.", "Spins are parallel out to 2.82 Å, and opposed in all of the Ti1–Ti1 pairs at 4.93 Å and in none at 5.63 Å. That leaves out the Ti atoms with smaller moments. The spins form alternating (1 0 −1) layers, 4.1 Å apart.", "This is the lowest state found from 17 collinear starts. The list's distances and energies, per magnetic atom, are from rougher runs with fewer k-points, on the structure relaxed from parallel spins. With the two compared states relaxed and with the full k-points, this state lies 6.6 meV per magnetic atom below parallel spins. The list leaves out further states, from +2.6 up. The atoms that count as magnetic here are 1/3 of the Ti."]}}